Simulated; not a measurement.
{"formula": "Sc4N2Se3", "space_group": "C2/m", "property": "lattice thermal conductivity", "of": {"temperature_K": 600}, "method": {"name": "the phonons' Boltzmann equation with three-phonon, four-phonon and isotope scattering, and wave-like tunnelling between branches, on forces from r²SCAN", "program": "The DFT code, phono3py 4.13 and FourPhonon 1.3, with our own scripts for the force constants", "known_error": "In our test of r²SCAN near 300 K on 44 crystals that are bonded in three dimensions, it lay typically 13% above single crystals' measured values and 50% above polycrystals', and one in ten was off by a factor of 2."}, "notes": ["The crystal is taken as perfectly ordered, and any mixing of its elements on one kind of site, as in a solid solution, would usually lower the conductivity, and greatly if their masses differ widely.", "The conductivity is a mean over directions, for the perfect lattice as it is at 0 K, whether or not that survives to this temperature.", "The force constants were fitted to the forces in 158 randomly displaced supercells, with Born charges found by perturbation theory with r²SCAN.", "The strongest bonds set the cubic forces' share, which says little of a loosely held atom.", "The carriers' medians are weighted by the heat that each mode carries, and that of the free path needn't be the product of the other two. These medians follow whichever modes still carry the heat, so more scattering can raise them.", "Branches are counted from the lowest at each wavevector.", "The phonons' mesh has 1,050 wavevectors, and a listed mode's share of the heat is that of all its equivalent wavevectors together. The modes nearest Γ also stand for the longer waves that the mesh misses, so their shares, and those of the lowest frequencies, depend on the mesh. The four-phonon rates are sampled at random, so the lifetime and share of a mode that is scattered mostly that way can be far off.", "Tunnelling between branches is in the conductivity, and is left out of the shares of the heat and of the medians.", "An element's sites are numbered in the order in which the structure lists them.", "Wavevectors q are in the reciprocal axes of the conventional cell.", "The remaining notes are on the crystal's structure and ground state.", "The gap in r²SCAN is typically 20 to 30% too narrow, by our tests."], "structure": {"cell": {"a": 12.526, "b": 3.687, "c": 9.537, "beta": 128.78}, "sites": [["Sc", "4i", 0.236, 0, 0.3588], ["Sc", "4i", 0.4454, 0, 0.1599], ["N", "4i", 0.3553, 0, 0.6334], ["Se", "2a", 0, 0, 0], ["Se", "4i", 0.1687, 0, 0.7712]], "relaxed_in": "r²SCAN", "starting_structure": "a guess, made by putting other elements into another crystal's structure, and relaxing or resizing it with learned potentials"}, "values": {"conductivity_W_per_m_K": 2.5, "conductivity_by_axis_W_per_m_K": {"a": 2.1, "b": 3.2, "c": 2.4}, "principal_conductivities_W_per_m_K": [1.7, 2.4, 3.2], "isotopically_pure_conductivity_W_per_m_K": 2.5, "conductivity_in_100_nm_grains_W_per_m_K": 2.1, "conductivity_by_axis_within_one_100_nm_grain_W_per_m_K": {"a": 1.7, "b": 2.9, "c": 1.9}, "frequency_below_which_heat_is_carried_in_100_nm_grains_cm-1": {"50%": 110, "90%": 378}, "percent_of_heat_by_the_lowest_three_branches_in_100_nm_grains": 42, "lattice_thermal_diffusivity_mm2_per_s": 1.2, "isochoric_heat_capacity_MJ_per_m3_K": 2.08, "heat_carriers": {"median_free_path_nm": 6.1, "median_speed_km_per_s": 2.7, "median_lifetime_ps": 2.6, "percent_of_heat_capacity_that_carries_half_the_heat": 2.5}, "frequency_below_which_heat_is_carried_cm-1": {"50%": 94, "90%": 285}, "percent_of_heat_by_frequency_cm-1": {"0 to 50": 33, "50 to 100": 20, "100 to 150": 24, "150 to 200": 8, "200 to 250": 3, "250 to 300": 3, "300 to 350": 1, "350 to 400": 1, "400 to 450": 2, "450 to 500": 1, "over 500": 5}, "percent_of_heat_by_branch": {"1": 15, "2": 23, "3": 14, "4": 5, "5": 6, "6": 5, "7 to 27": 32}, "modes_that_carry_the_most_heat": [{"branch": 2, "at": "q = (1/5, 1/15, −1/7)", "equivalent_wavevectors": 4, "frequency_cm-1": 29, "speed_km_per_s": 3.4, "lifetime_ps": 63, "percent_of_heat": 4.7}, {"branch": 1, "at": "q = (1/5, 0, −1/7)", "equivalent_wavevectors": 2, "frequency_cm-1": 17, "speed_km_per_s": 3.3, "lifetime_ps": 83, "percent_of_heat": 3.2}, {"branch": 3, "at": "q = (1/5, 0, −1/7)", "equivalent_wavevectors": 2, "frequency_cm-1": 35, "speed_km_per_s": 6.0, "lifetime_ps": 18, "percent_of_heat": 2.2}, {"branch": 2, "at": "q = (0, 0, 1/7)", "equivalent_wavevectors": 2, "frequency_cm-1": 23, "speed_km_per_s": 3.5, "lifetime_ps": 30, "percent_of_heat": 1.4}, {"branch": 1, "at": "q = (1/5, 1/15, −1/7)", "equivalent_wavevectors": 4, "frequency_cm-1": 27, "speed_km_per_s": 3.2, "lifetime_ps": 19, "percent_of_heat": 1.2}, {"branch": 1, "at": "q = (0, 1/15, 0)", "equivalent_wavevectors": 2, "frequency_cm-1": 21, "speed_km_per_s": 3.3, "lifetime_ps": 23, "percent_of_heat": 1.0}, {"branch": 2, "at": "q = (2/5, 1/15, −1/7)", "equivalent_wavevectors": 4, "frequency_cm-1": 43, "speed_km_per_s": 3.4, "lifetime_ps": 17, "percent_of_heat": 1.0}, {"branch": 2, "at": "q = (1/5, 0, 0)", "equivalent_wavevectors": 2, "frequency_cm-1": 25, "speed_km_per_s": 3.6, "lifetime_ps": 20, "percent_of_heat": 1.0}], "heat_capacity_weighted_anharmonic_linewidth_percent_of_frequency": 3.6, "cubic_forces_at_classical_thermal_displacements_percent_of_harmonic": 21, "four_phonon_percent_of_heat_carrying_phonons_scattering": 18, "tunnelling_percent_of_conductivity": 11}, "ground_state": {"method": "r²SCAN", "program": "dft", "energy_above_hull_meV_per_atom": 75, "magnetic_order": "none"}, "notes_on_the_results": {"notes": ["The direction of the lowest principal value lies 13° from the normal to b and c.", "The conductivity would be 28% higher without four-phonon scattering, and 1% lower in the relaxation-time approximation.", "Our own correction for the longest sound waves, which phono3py's mesh samples poorly, gives 8% of the conductivity.", "The grains' walls are taken to scatter every phonon. The conductivity in grains includes 0.28 W/(m K) of tunnelling, which was calculated again with the walls' scattering added to the modes' widths. The values by axis within one grain include tunnelling.", "Tunnelling isn't calculated again for the mean values without four-phonon scattering and with one isotope of each element, but is held at 0.28 W/(m K).", "By the fitted force constants, the lowest optical mode at Γ is 76 cm⁻¹, with 72% of its kinetic energy on Se (63% on Se2) and 24% on Sc (14% on Sc1 and 10% on Sc2); and the lowest mode of the waves that double the cell, at q = (0, 0, 1/2), is 49 cm⁻¹, moving the atoms mostly along a, with 71% of its kinetic energy on Se (39% on Se2 and 32% on Se1) and 26% on Sc (17% on Sc2). A mode can be low because its atoms are heavy, so these shares needn't show which atom is held most loosely.", "A separate calculation of its harmonic spectrum, by frozen waves, found no imaginary mode at its own wavevectors."]}, "run_times": {"this_property": ["Drawing of randomly displaced supercells: 1 s on 4 vCPUs (Intel Xeon).", "r²SCAN single point, 110 runs: from 7 s (36 atoms, 12 k-points) to 62 s (45 atoms, 15 k-points) on 16 vCPUs, summing to 24 min.", "r²SCAN single point, 52 runs: from 9 s (27 atoms, 2×2×2 k-mesh) to 31 s (36 atoms, 10 k-points) on 4 vCPUs (AMD EPYC), summing to 18 min.", "r²SCAN DFPT permittivity and Born charges with their ground state (9 atoms, 108 k-points, further k-points of its own for the field's response): 39 s on 16 vCPUs (AMD EPYC).", "phono3py and FourPhonon, phonon Boltzmann transport with three-phonon scattering and randomly sampled four-phonon processes, after a fit of force constants to given forces (9 atoms, 1,050 three-phonon q-points): 5.2 min on 16 vCPUs (Intel Xeon).", "Together these used 9.2 vCPU-hours."]}}